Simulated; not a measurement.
{"formula": "CmOI", "space_group": "P4/nmm", "property": "magnetic ground state among collinear orders", "method": {"name": "r²SCAN+rVV10", "program": "dft", "known_error": "On compounds of Ce, Yb and the actinides in our tests, it told rightly whether a magnet has a net moment or is an antiferromagnet in 29 of 41, and gave moments to 30 of 43 that have no magnetic order."}, "notes": ["The moments are spins alone, and a site's is that within a sphere whose radius is about 0.4 of its atom's shortest bond.", "The values with spin–orbit coupling rest on a further run, with no atom moved and the spins started along c. All the others leave it out.", "Nearly all the compounds of Cm from which the hull is built are copies of like elements' compounds, so a missing competing phase is likelier than usual.", "The fillings of the 5f orbitals in these states weren't compared, so some of the difference between them may not be a coupling of the spins.", "The gap in r²SCAN+rVV10 is typically 20 to 30% too narrow, by our tests.", "With spin–orbit coupling a gap in r²SCAN+rVV10 is usually too narrow, so it needn't be nearer the real one than the gap without."], "caution": "Some of these results are doubtful; see the notes after them.", "structure": {"origin_choice": 2, "cell": {"a": 4.008, "c": 9.194}, "sites": [["Cm", "2c", 0.25, 0.25, 0.1271], ["O", "2a", 0.75, 0.25, 0], ["I", "2c", 0.25, 0.25, 0.6713]], "relaxed_in": "r²SCAN+rVV10", "starting_structure": "a guess, made by putting other elements into another crystal's structure, with its cell estimated from like compounds, by learned potentials and a fit to DFT's volumes"}, "values": {"magnetic_order": "antiferromagnetic", "kind_of_order_is_decided_in_this_method": true, "net_moment_μB_per_formula_unit": 0.0, "site_moments_μB": {"Cm": [6.35, -6.35]}, "with_spin_orbit": {"sizes_of_spin_moments_μB": {"Cm": 6.18}}, "without_it_on_the_same_k_points": {"sizes_of_spin_moments_μB": {"Cm": 6.35}}, "list_of_orders": [{"order": "the ground state's order (spins opposed in all of the Cm–Cm pairs at 3.68 Å, none at 4.01 Å and all at 7.42 Å)", "energy_meV_per_magnetic_atom": -25}, {"order": "spins opposed in all of the Cm–Cm pairs at 3.68 Å, none at 4.01 Å and none at 7.42 Å", "energy_meV_per_magnetic_atom": -25}, {"order": "spins opposed in half of the Cm–Cm pairs at 3.68 Å, all at 4.01 Å and half at 7.42 Å", "energy_meV_per_magnetic_atom": -24}, {"order": "spins opposed in half of the Cm–Cm pairs at 3.68 Å, half at 4.01 Å and half at 7.42 Å", "energy_meV_per_magnetic_atom": -18.4}, {"order": "parallel spins", "energy_meV_per_magnetic_atom": 0}]}, "ground_state": {"method": "r²SCAN+rVV10", "program": "dft", "energy_above_hull_meV_per_atom": 0}, "notes_on_the_results": {"notes": ["By their coarse meshes of k-points, the list's energies can be several meV off.", "Spins are opposed in all of the Cm–Cm pairs at 3.67 Å and in none at 4.01 Å. The spins form alternating (001) layers, 2.3 to 6.9 Å apart.", "This is the lowest state found from seven collinear starts. The list's distances and energies, per Cm, are from rougher runs with fewer k-points, on the structure relaxed from parallel spins. With the two compared states relaxed and with the full k-points, this state lies 26 meV per Cm below parallel spins. The list leaves out further states, from −12.0 up."]}}